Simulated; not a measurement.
{"property": "local vibrational modes of a defect", "host": "monoclinic ZrO₂", "formula": "ZrO2", "defect": "Cl on a site of O paired with N on a site of O", "symbol": "Cl_O–N_O", "charge": "+3", "space_group_of_the_host": "P2_1/c", "series": ["Local modes of N on a site of O paired with another defect, in monoclinic ZrO₂", "Local modes of Cl_O–N_O in monoclinic ZrO₂, by charge", "Local modes of Cl_O–N_O(+3) across hosts"], "method": "Every value is calculated by DFT, and not measured, in the plane-wave PAW program VASP 6.6.1, and is in the meta-GGA r²SCAN unless it's under another method's name. The cell has 72 sites, on the lattice of r²SCAN in our DFT code, with one mean-value k-point, a cutoff of 500 eV and the PAW files Cl_GW, N_GW_new, O_GW_new and Zr_sv_GW. Its charge has a uniform background, and its forces no correction for that. Each run began with a rough one in PBEsol, from neutral atoms, whose mismatch in charge can set off a BRMIX warning there. The form and spin that it starts from were the lowest at this charge in HSE06, in a search of many sites, shapes and spins in our DFT code, on an earlier build, in which this charge is stable for some Fermi levels. That leaves out states whose carrier spreads into the host's bands. Such a search misses a lower form in about 4% of cases. r²SCAN relaxed that start, and moved the light atom (N#1) by ±0.02 Å along three axes. The other force constants began as the perfect supercell's in r²SCAN, with guessed springs for new bonds. Those that a local mode needs were then calculated, by further moves along it, until at least 95% of it lay along calculated moves. That analysis is by our own code. To compare methods, the screened hybrid HSE06 and the GGAs PBEsol and RPBE were each set to relax the defect in that cell, and to move it there along the highest of those modes, up to three (only the highest of a degenerate set), allowing for a small change in their shape. As a check, r²SCAN did the same in a larger cell, of 144 sites. All keep that one lattice. Each method's own would change its values. There is no dispersion term, spin–orbit coupling, temperature or zero-point expansion of the lattice.", "lab_check": "For modes of heavier atoms, r²SCAN passed a check against 45 measured lines in semiconductors, with none in an oxide. It found no mode for one. Its harmonic values of the rest were 2.0% off on average and 9% at worst, and its changes between defects in one host were 8% off, with the right sign in 269 of the 270 that were over 3%. HSE06 was about 2% off, and PBEsol and RPBE 3 to 4% too low. Over both H and heavier atoms, 45 isotope shifts were 4.6% off. Most of the measured lines were read in abstracts, reviews and tables, and no mode in a gap of the host's bands was among them.", "known_error": "In 95 defects in oxides, nitrides and other crystals with wide gaps, a cell of about twice this size changed local modes by 0.5% on average and 2.6% at most, but for one that relaxed otherwise. A 2×2×2 k-mesh changed those of about 120 defects by 0.2% on average and 3% at most. Harder PAW files at 950 eV changed 115 defects' modes by 0.5% on average and 7% at most. Moving every atom changed three defects' by at most 0.2%. A mode near a band's edge can count as local in one cell and not in another, and one can be missed if it's weakly localised, above all in a gap, or if it lies mostly on a displaced neighbour. Under 1,000 cm⁻¹ HSE06's values, which come from its forces, are now and then rough. ", "definitions": "A local mode here lies outside the perfect crystal's phonon bands (over 1% above their top, or in a gap and 2.5% clear of them), and has at least 30% of its kinetic energy on the light atoms and their neighbours. The defect's other atoms may have modes of their own, which are given apart, and only where they were calculated and lie over 2% above the bands. The point group is that of the atoms within about 3 Å of the defect, to 0.05 Å. Modes that it makes degenerate are given as one, at their mean, since the cell's shape and its k-points can split them, and can lower the point group too. Wavenumbers are harmonic unless they're called anharmonic, and are for each element's commonest isotope. Whether a mode shows in infrared absorption or Raman scattering isn't calculated. A light atom's force constants and own wavenumbers are with every other atom held, along its three principal axes, and aren't lines of a spectrum. Its quartiles are those of the wavenumbers among which its kinetic energy along that axis is shared once all atoms move. Inside the host's bands these are rough, since they rest mostly on the perfect crystal's force constants, and are no sharp lines. A small v is a vacancy.", "notes": ["In its shape's description a list of an atom's neighbours stops at twelve, so more can lie within its range of lengths."], "structure_in_r²SCAN": {"shape": "One Cl lies between the sites, with 4 Zr at 2.45 to 2.99 Å, 7 O at 2.64 to 2.93 Å and 1 N at 2.98 Å. One N lies 0.99 Å from a 3-fold site of O, with 1 O at 1.38 Å and 2 Zr at 2.16 to 2.27 Å. A 3-fold site of O is empty, 1.02 Å from the Cl and 3.76 Å from the N. Those two atoms are 2.98 Å apart.", "point_group": "C1", "atoms_Å": {"N#1": "0.000 0.000 0.000", "O#2": "0.114 -0.537 -1.270", "Zr#3": "1.287 -1.709 0.321", "Zr#4": "-1.883 1.099 0.623", "Cl#5": "-0.215 -1.249 2.697"}, "largest_force_left_eV/Å": 0.006}, "electrons_in_r²SCAN": {"net_spin_μB": 1, "moments_in_the_atoms'_spheres_μB": {"N#1": 0.58, "O#2": 0.1}, "least_gap_within_one_spin_at_the_k_point_eV": 1.9, "energies_of_other_net_spins_above_it_unrelaxed_eV": {"3 μB": 3.83}}, "top_of_the_host's_phonon_bands_in_r²SCAN": "806 cm⁻¹, from the force constants of a perfect cell of 144 sites. Those lack the long-range field of the longest longitudinal optical waves, which may lie higher, or in a gap. Without that field a gap among the optical bands can also close, and a mode in it then isn't listed.", "local_modes": [{"r²SCAN_wavenumber_cm⁻¹": 1010, "degeneracy": 1, "lies": "25% above the host's phonon bands", "motion": "It mainly stretches O#2–N#1.", "shares_of_its_kinetic_energy": {"N#1": 0.55, "O#2": 0.44}, "moves_for_a_longest_of_1": {"N#1": "-0.19 0.45 0.87", "O#2": "0.04 -0.30 -0.78"}, "changes_of_bonds_with_those_moves": {"N#1–O#2": 1.82, "N#1–Zr#3": 0.35, "N#1–Zr#4": -0.63}, "isotopes_in_r²SCAN": [{"change": "¹⁵N in place of ¹⁴N at N#1", "wavenumber_cm⁻¹": 991, "shift_cm⁻¹": -18.6}, {"change": "¹⁸O in place of ¹⁶O at O#2", "wavenumber_cm⁻¹": 985, "shift_cm⁻¹": -24.7}], "by_method_cm⁻¹": {"r²SCAN": 1010, "HSE06": 1078, "PBEsol": 1024, "RPBE": 992, "r²SCAN in the larger cell": 1017}, "methods'_range_as_%_of_their_mean": 8.4}], "light_atoms_in_r²SCAN": [{"atom": "N#1", "neighbours_Å": {"O#2": 1.384, "Zr#3": 2.163, "Zr#4": 2.268}, "principal_axes": [{"axis": "-0.31 0.54 0.79", "force_constant_eV/Å²": 31.8, "own_wavenumber_cm⁻¹": 786, "quartiles_cm⁻¹": [270, 1010, 1010]}, {"axis": "-0.72 0.41 -0.56", "force_constant_eV/Å²": 15.8, "own_wavenumber_cm⁻¹": 553, "quartiles_cm⁻¹": [440, 600, 620]}, {"axis": "0.62 0.74 -0.26", "force_constant_eV/Å²": 5.74, "own_wavenumber_cm⁻¹": 334, "quartiles_cm⁻¹": [280, 330, 370]}]}], "bonds_by_method_Å": {"N#1–O#2": {"r²SCAN": 1.384, "HSE06": 1.366, "PBEsol": 1.373, "RPBE": 1.389, "r²SCAN in the larger cell": 1.381}}, "host_crystal": {"primitive_cell_Å": ["5.1534 0.0000 -0.0098", "0.0000 5.2249 0.0000", "-0.8617 0.0000 5.2606"], "supercell_matrices": {"72 sites": [[-1, 1, 1], [-1, -1, 1], [1, 0, 2]]}}, "run_times": ["r²SCAN relaxation, force constants and local modes, in VASP, in the small cell (72 atoms): 2,446 s on 16 vCPUs (AMD EPYC).", "HSE06 relaxation and displacements, in VASP, in the small cell (72 atoms): 4,852 s on 32 vCPUs (Intel Xeon).", "PBEsol relaxation and displacements, in VASP, in the small cell (72 atoms): 661 s on 16 vCPUs (Intel Xeon).", "RPBE relaxation and displacements, in VASP, in the small cell (72 atoms): 692 s on 16 vCPUs (Intel Xeon).", "r²SCAN relaxation and displacements, in VASP, in the main cell (144 atoms): 4,382 s on 32 vCPUs (AMD EPYC).", "r²SCAN single point at another spin, in VASP, in the small cell (72 atoms): 252 s on 16 vCPUs (AMD EPYC)."]}